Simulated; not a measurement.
{"series": "Selective deposition: each precursor on a layer of OctPO₃H₂ [octylphosphonic acid] on bare TiN(100)", "what_changes": "the precursor", "about": "These values are gathered from the members' own records, and the series may have further members that aren't given here. A pair of members is compared in the methods that have both. The methods disagree on it if two put it in opposite orders, each by more than any stated margin, and it's otherwise too close to tell if one is within that margin. Signs are counted likewise. A percentage is null where the mean size is within the margin. Agreement between methods doesn't show that they're right.", "quantities": [{"quantity": "the whole precursor's adsorption energy on the full layer, in eV", "methods_and_checks": ["Plane-wave PAW DFT on slabs in the DFT code. Learned potentials proposed the structures, r²SCAN+rVV10 converged them, and any other method is a single point on those. Energies have no zero-point terms. Each member has the fastest of its searched reactions, by transition-state theory at 250 °C and 10 Pa, so the sort can change along the series. A product can fall back until its by-product leaves, or until a further step uses it up, which is assumed to take a second. An H atom that splits off an arriving molecule on a metal is assumed not to return. The layer is one packing in a small periodic cell, on an ideal slab, and a missing molecule repeats in every cell. A real layer has a range of gaps, and boundaries and dirt, and can spread aside to make room. A co-reactant can also change it, as by hydrolysing a silane's remaining ligands. So these numbers don't say whether a real film grows. No barrier in a layer has been checked against a measurement. Forty cases on layers were searched again, from another seed and with twice the effort. In r²SCAN+rVV10, 76 bound states moved by 0.06 eV on average (5% of the binding), and three were lower by 0.2 to 0.9 eV. 126 reactions' tops moved by 0.15 eV (13% of their mean distance from the gas's level): 12 were lower by 0.2 to 1.3 eV, and 14 higher by 0.2 to 1.0. So the fastest rate at 250 °C moved over a hundredfold on 17 of 75 faces. Both searches share their potentials and their rules for sites, and can miss the same path. These are calculated steps on ideal slabs, and no forecast of whether or where a film grows, even where the methods agree. A rule that we built on such steps called 22 of 50 published cases of selective deposition rightly (44%), where always saying “no selectivity” gets 25."], "members": [{"member": "Mo(CO)₆ [hexacarbonylmolybdenum]", "r²SCAN+rVV10": -0.55, "rev-vdW-DF2": -0.32, "optB88-vdW": -0.57}, {"member": "MoCl₅ [molybdenum pentachloride]", "note": "It's held by a transfer of charge, with no bond, and so this depends on its coverage.", "r²SCAN+rVV10": -1.25, "rev-vdW-DF2": -0.87, "optB88-vdW": -1.12}, {"member": "RuO₄ [ruthenium tetroxide]", "r²SCAN+rVV10": -5.19, "rev-vdW-DF2": -3.82, "optB88-vdW": -4.28}]}, {"quantity": "the energy of the fastest reaction's top on the full layer, from the reactants, in eV", "methods_and_checks": ["Plane-wave PAW DFT on slabs in the DFT code. Learned potentials proposed the structures, r²SCAN+rVV10 converged them, and any other method is a single point on those. Energies have no zero-point terms. Each member has the fastest of its searched reactions, by transition-state theory at 250 °C and 10 Pa, so the sort can change along the series. A product can fall back until its by-product leaves, or until a further step uses it up, which is assumed to take a second. An H atom that splits off an arriving molecule on a metal is assumed not to return. The layer is one packing in a small periodic cell, on an ideal slab, and a missing molecule repeats in every cell. A real layer has a range of gaps, and boundaries and dirt, and can spread aside to make room. A co-reactant can also change it, as by hydrolysing a silane's remaining ligands. So these numbers don't say whether a real film grows. No barrier in a layer has been checked against a measurement. Forty cases on layers were searched again, from another seed and with twice the effort. In r²SCAN+rVV10, 76 bound states moved by 0.06 eV on average (5% of the binding), and three were lower by 0.2 to 0.9 eV. 126 reactions' tops moved by 0.15 eV (13% of their mean distance from the gas's level): 12 were lower by 0.2 to 1.3 eV, and 14 higher by 0.2 to 1.0. So the fastest rate at 250 °C moved over a hundredfold on 17 of 75 faces. Both searches share their potentials and their rules for sites, and can miss the same path. These are calculated steps on ideal slabs, and no forecast of whether or where a film grows, even where the methods agree. A rule that we built on such steps called 22 of 50 published cases of selective deposition rightly (44%), where always saying “no selectivity” gets 25."], "members": [{"member": "Mo(CO)₆ [hexacarbonylmolybdenum]", "note": "[C₈H₁₈O₃P]* + Mo(CO)₆ → [C₈H₁₈O₃P]Mo(CO)₅* + CO, where the inhibitor's group is in square brackets. Its top is a constrained structure, and no saddle.", "r²SCAN+rVV10": 3.27, "rev-vdW-DF2": 3.81, "optB88-vdW": 3.4}, {"member": "MoCl₅ [molybdenum pentachloride]", "note": "MoCl₅ → MoCl₄* + Cl*. Its product has no bond to the surface, and may desorb.", "r²SCAN+rVV10": -0.42, "rev-vdW-DF2": 0.44, "optB88-vdW": 0.04}, {"member": "RuO₄ [ruthenium tetroxide]", "note": "[C₈H₁₇O₃P]H* + RuO₄ → [C₈H₁₇O₃P]RuO₃(OH)*, where the inhibitor's group is in square brackets. The single point of the reaction's top lies 0.06 eV below the run that made its structure, so the two are probably in different electronic states.", "r²SCAN+rVV10": -4.04, "rev-vdW-DF2": -2.75, "optB88-vdW": -3.25}]}, {"quantity": "the whole precursor's adsorption energy on the layer with one molecule missing, in eV", "methods_and_checks": ["Plane-wave PAW DFT on slabs in the DFT code. Learned potentials proposed the structures, r²SCAN+rVV10 converged them, and any other method is a single point on those. Energies have no zero-point terms. Each member has the fastest of its searched reactions, by transition-state theory at 250 °C and 10 Pa, so the sort can change along the series. A product can fall back until its by-product leaves, or until a further step uses it up, which is assumed to take a second. An H atom that splits off an arriving molecule on a metal is assumed not to return. The layer is one packing in a small periodic cell, on an ideal slab, and a missing molecule repeats in every cell. A real layer has a range of gaps, and boundaries and dirt, and can spread aside to make room. A co-reactant can also change it, as by hydrolysing a silane's remaining ligands. So these numbers don't say whether a real film grows. No barrier in a layer has been checked against a measurement. Forty cases on layers were searched again, from another seed and with twice the effort. In r²SCAN+rVV10, 76 bound states moved by 0.06 eV on average (5% of the binding), and three were lower by 0.2 to 0.9 eV. 126 reactions' tops moved by 0.15 eV (13% of their mean distance from the gas's level): 12 were lower by 0.2 to 1.3 eV, and 14 higher by 0.2 to 1.0. So the fastest rate at 250 °C moved over a hundredfold on 17 of 75 faces. Both searches share their potentials and their rules for sites, and can miss the same path. These are calculated steps on ideal slabs, and no forecast of whether or where a film grows, even where the methods agree. A rule that we built on such steps called 22 of 50 published cases of selective deposition rightly (44%), where always saying “no selectivity” gets 25."], "members": [{"member": "Mo(CO)₆ [hexacarbonylmolybdenum]", "r²SCAN+rVV10": -0.59, "rev-vdW-DF2": -0.44, "optB88-vdW": -0.7}, {"member": "MoCl₅ [molybdenum pentachloride]", "note": "It's held by a transfer of charge, with no bond, and so this depends on its coverage.", "r²SCAN+rVV10": -1.58, "rev-vdW-DF2": -1.25, "optB88-vdW": -1.62}, {"member": "RuO₄ [ruthenium tetroxide]", "r²SCAN+rVV10": -5.22, "rev-vdW-DF2": -4.02, "optB88-vdW": -4.45}]}, {"quantity": "the energy of the fastest reaction's top on the layer with one molecule missing, from the reactants, in eV", "methods_and_checks": ["Plane-wave PAW DFT on slabs in the DFT code. Learned potentials proposed the structures, r²SCAN+rVV10 converged them, and any other method is a single point on those. Energies have no zero-point terms. Each member has the fastest of its searched reactions, by transition-state theory at 250 °C and 10 Pa, so the sort can change along the series. A product can fall back until its by-product leaves, or until a further step uses it up, which is assumed to take a second. An H atom that splits off an arriving molecule on a metal is assumed not to return. The layer is one packing in a small periodic cell, on an ideal slab, and a missing molecule repeats in every cell. A real layer has a range of gaps, and boundaries and dirt, and can spread aside to make room. A co-reactant can also change it, as by hydrolysing a silane's remaining ligands. So these numbers don't say whether a real film grows. No barrier in a layer has been checked against a measurement. Forty cases on layers were searched again, from another seed and with twice the effort. In r²SCAN+rVV10, 76 bound states moved by 0.06 eV on average (5% of the binding), and three were lower by 0.2 to 0.9 eV. 126 reactions' tops moved by 0.15 eV (13% of their mean distance from the gas's level): 12 were lower by 0.2 to 1.3 eV, and 14 higher by 0.2 to 1.0. So the fastest rate at 250 °C moved over a hundredfold on 17 of 75 faces. Both searches share their potentials and their rules for sites, and can miss the same path. These are calculated steps on ideal slabs, and no forecast of whether or where a film grows, even where the methods agree. A rule that we built on such steps called 22 of 50 published cases of selective deposition rightly (44%), where always saying “no selectivity” gets 25."], "members": [{"member": "Mo(CO)₆ [hexacarbonylmolybdenum]", "note": "[C₈H₁₈O₃P]* + Mo(CO)₆ → [C₈H₁₈O₃P]Mo(CO)₅* + CO, where the inhibitor's group is in square brackets. Its top is a constrained structure, and no saddle.", "r²SCAN+rVV10": 3.04, "rev-vdW-DF2": 3.38, "optB88-vdW": 3.02}, {"member": "MoCl₅ [molybdenum pentachloride]", "note": "MoCl₅ → MoCl₄* + Cl*. Its product has no bond to the surface, and may desorb.", "r²SCAN+rVV10": -1.27, "rev-vdW-DF2": -0.55, "optB88-vdW": -1.05}, {"member": "RuO₄ [ruthenium tetroxide]", "note": "No further reaction was searched, since in the learned potential the precursor reacts freely with the face itself. The products of scission of its Ru–O bond didn't keep their bonds as DFT relaxed them."}]}]}